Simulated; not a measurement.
{"subject": "a clean grain boundary", "material": "Si (diamond)", "boundary": "Σ29 (730)[001] symmetric tilt boundary", "method": "Plane-wave PAW DFT in our DFT code, at 0 K, without vibrations or spin–orbit coupling. The cell is a periodic bicrystal of 184 atoms, with two equivalent boundaries about 17 Å apart. r²SCAN relaxed its atoms (to 0.01 eV/Å, from a shaken start in place of the program's test for saddles) and its third vector, with the other two held at r²SCAN's bulk lattice. The boundary's energy is the bicrystal's excess over the perfect crystal, on the same k-points in the plane. The work of separation is the energy to part one boundary into two faces in the same repeat, so it has no plastic work and no larger reconstruction. The faces are as the cut leaves them, and may keep part of the boundary. r²SCAN relaxed the faces on a coarser mesh, and their energy is on the bicrystal's. The values in HSE06 and PBEsol are single points on r²SCAN's structures, scaled evenly to each method's own bulk volume. The bicrystal's mesh has 4 k-points (3 in HSE06), a Gaussian smearing of 0.01 eV is extrapolated to none, and the smooth cutoff's middle is 450 eV in r²SCAN, 300 eV in HSE06 and 450 eV in PBEsol. The search for lower electronic states was on for these energies.", "search": "Potentials only proposed the structures. 3,164 trials, many with annealing, varied the grains' slide and the boundary's number of atoms, in one coincidence cell alone. Most ran on Tersoff's and Kumagai's potentials for silicon, scaled to this lattice, and the learned potential PET-MAD ranked the best. The first two searches, which were independent, ended on the same energy. r²SCAN relaxed 3 candidates, and this is the lowest that ended soundly, or the simplest within 0.003 J/m² plus 0.7% of it. The cut is the weakest that the potential found among 127 flat and wavy ones, with the two weakest compared in r²SCAN.", "lab_check": "Our energies of semiconductors' boundaries have no lab check, as we found no usable measurement in Si or Ge.", "our_tests": "These are of samples from all our crystals. Of 62 boundaries searched again, about three times as long and from other seeds, 4 fell by 3 to 5% in energy and no other by over 1%. In 30, grains 1.7 times as thick changed the energy by 1.3% on average (at most 6.5%), and the excess volume by 0.03 Å (10% of its mean). Relaxing 13 again, with no symmetry and the program's own tolerances and test for saddles, left 12 within 0.5%, while one grain of the other transformed. On six, VASP's r²SCAN was within 3% of our DFT code's in the work of separation, and in the energy within 4%, or 0.003 J/m² for a twin of 0.02.", "doubts": ["Its work of separation is an upper bound, as a larger repeat or a further search may find a weaker cut."], "geometry": {"relation": "The upper grain is the lower one turned by 180° about the boundary's normal.", "disorientation_deg": 43.6, "lower_grain's_directions": {"x": "[001]", "y": "[3-70]"}, "r²SCAN_lattice_constants_A": [5.444, 5.444, 5.444], "in_series": ["symmetric tilt about [001], at 46.4° (the tilt angle, which is 0° on (100))"]}, "boundary_energy_J_m2": {"r²SCAN": 0.561, "HSE06": 0.55, "PBEsol": 0.461}, "work_of_separation_J_m2": {"r²SCAN": 2.68, "HSE06": 2.71, "PBEsol": 2.6}, "agreement": "The methods agree on the sign of the boundary's energy, and span 18% of r²SCAN's value. The methods agree on the sign of the work of separation, and span 4% of r²SCAN's value.", "r²SCAN_plain_faces": {"about": "r²SCAN relaxed the perfect crystal's slab, 14 Å thick or more and in its smallest repeat, at the flat cut on this plane that the potential found weakest. Where the grains' planes differ, it's the mean of their two slabs. The work to those faces is the work of that cleaving less the boundary's energy.", "work_of_cleaving_the_perfect_crystal_J_m2": 3.36, "work_of_separation_to_those_faces_J_m2": 2.79}, "r²SCAN_form": {"about": "A bond joins atoms within 2.95 Å. An atom is disturbed if its nearest shells, of twelve or more atoms, lie, as a root mean square, over a tenth of the shortest bond from their places in either grain. A hole's radius is the distance from its middle to the nearest nucleus. Counts are for one boundary.", "excess_volume_A3_per_A2": 0.08, "repeat_in_coincidence_cells": 1, "repeat's_area_A2": 112.9, "the_boundary's_plane_is": "no mirror or glide plane", "disturbed_atoms_per_nm2": 37.2, "net_bonds_missing_per_nm2": 0.0, "bonds_cut_in_separation_per_nm2": 10.6, "shortest_distances_A": {"bicrystal": {"Si–Si": 2.3}, "bulk": {"Si–Si": 2.36}}, "roomiest_hole's_radius_A": {"bicrystal": 2.58, "bulk": 2.36}}, "r²SCAN_sites": {"about": "The 12 most disturbed of the boundary's unlike sites, and then the bulk's.", "columns": ["element", "height_over_the_boundary_A", "in_each_repeat", "bonds", "shortest_bond_A", "mean_bond_A", "voronoi_volume_A3"], "rows": [["Si", 0.8, 2, 4, 2.3, 2.36, 20.2], ["Si", 1.03, 2, 4, 2.37, 2.39, 21.2], ["Si", 0.45, 2, 4, 2.33, 2.38, 21.2], ["Si", 0.13, 2, 4, 2.3, 2.36, 20.2], ["Si", 1.62, 2, 4, 2.32, 2.35, 20.0], ["Si", 0.18, 2, 4, 2.35, 2.4, 21.5], ["Si", 1.05, 2, 4, 2.3, 2.32, 19.1], ["Si", 1.99, 2, 4, 2.33, 2.35, 20.4], ["Si", 2.06, 2, 4, 2.31, 2.37, 20.6], ["Si", 0.92, 2, 4, 2.37, 2.38, 20.8], ["Si", 2.89, 2, 4, 2.31, 2.35, 20.3], ["Si", 1.61, 2, 4, 2.38, 2.39, 21.6], ["Si", "bulk", null, 4, 2.36, 2.36, 20.2]]}, "band_edges_eV": {"about": "The bicrystal's levels are of its sampled k-points alone, which can miss their extremes by tenths of an eV, and a level within about 0.05 eV of an edge can't be told from it. The grains' edges are the perfect crystal's, aligned by the potentials at the atoms in their middles, and where the grains differ, the edge nearer to midgap is taken, and their offset alone narrows the cell's gap. A level beyond its edge, or a gap wider than the crystal's, comes from that sampling or the thin grains, and means only that no level was found in the gap there.", "r²SCAN": {"gap": 1.01, "the_perfect_crystal's_gap": 0.79, "highest_filled_level_over_the_valence_edge": -0.11, "lowest_empty_level_over_the_conduction_edge": 0.11}, "HSE06": {"gap": 1.37, "the_perfect_crystal's_gap": 1.14, "highest_filled_level_over_the_valence_edge": -0.11, "lowest_empty_level_over_the_conduction_edge": 0.13}, "PBEsol": {"gap": 0.73, "the_perfect_crystal's_gap": 0.48, "highest_filled_level_over_the_valence_edge": -0.11, "lowest_empty_level_over_the_conduction_edge": 0.14}}, "r²SCAN_other_forms": [{"repeat_in_coincidence_cells": 1, "boundary_energy_J_m2": 0.565, "excess_volume_A3_per_A2": 0.07}, {"repeat_in_coincidence_cells": 1, "boundary_energy_J_m2": 0.61, "excess_volume_A3_per_A2": 0.04}], "r²SCAN_structure": {"about": "The relaxed bicrystal, in Cartesian Å. One boundary lies at z = 16.52, and the other at about 0.", "cell": [[5.444, 0.0, 0.0], [0.0, 20.731, 0.0], [0.0, 0.0, 33.036]], "atoms": ["Si 3.21 4.12 0.13", "Si 3.59 16.39 0.18", "Si 0.61 10.14 0.45", "Si 1.46 2.64 0.80", "Si 2.33 18.26 0.92", "Si 4.22 8.65 1.03", "Si 5.06 12.17 1.05", "Si 3.72 20.11 1.61", "Si 5.06 3.92 1.62", "Si 0.99 13.93 1.72", "Si 2.38 9.83 1.99", "Si 5.02 15.80 2.06", "Si 0.96 5.76 2.06", "Si 2.44 1.25 2.42", "Si 0.97 17.60 2.75", "Si 3.64 11.62 2.78", "Si 5.08 7.47 2.89", "Si 3.76 3.02 3.31", "Si 5.09 19.45 3.44", "Si 2.34 13.40 3.51", "Si 1.05 9.11 3.78", "Si 2.36 4.88 3.83", "Si 3.73 15.21 3.98", "Si 1.01 0.53 4.16", "Si 5.09 10.88 4.47", "Si 2.33 16.98 4.61", "Si 3.72 6.64 4.65", "Si 5.14 2.32 5.03", "Si 0.97 12.67 5.23", "Si 3.72 18.77 5.27", "Si 2.39 8.37 5.53", "Si 1.03 4.16 5.67", "Si 5.06 14.50 5.81", "Si 2.37 20.57 5.97", "Si 3.73 10.17 6.24", "Si 1.01 16.27 6.45", "Si 5.10 5.90 6.45", "Si 3.73 1.61 6.76", "Si 2.36 11.95 6.97", "Si 5.07 18.06 7.10", "Si 1.00 7.65 7.29", "Si 2.39 3.43 7.46", "Si 3.72 13.76 7.61", "Si 1.01 19.86 7.76", "Si 5.10 9.46 8.00", "Si 2.34 15.55 8.26", "Si 3.75 5.18 8.26", "Si 5.10 0.91 8.52", "Si 1.01 11.24 8.76", "Si 3.72 17.33 8.91", "Si 2.39 6.93 9.06", "Si 1.00 2.71 9.23", "Si 5.07 13.04 9.42", "Si 2.36 19.15 9.54", "Si 3.73 8.75 9.76", "Si 5.10 4.46 10.07", "Si 1.01 14.82 10.07", "Si 3.73 0.20 10.28", "Si 2.37 10.53 10.55", "Si 5.06 16.60 10.71", "Si 1.03 6.21 10.85", "Si 2.39 2.00 10.98", "Si 3.72 12.33 11.25", "Si 0.97 18.43 11.29", "Si 5.14 8.05 11.49", "Si 3.72 3.73 11.86", "Si 2.33 14.11 11.91", "Si 5.09 20.21 12.05", "Si 1.01 9.84 12.35", "Si 3.73 15.88 12.54", "Si 2.36 5.48 12.69", "Si 1.05 1.26 12.74", "Si 2.34 17.70 13.01", "Si 5.09 11.65 13.08", "Si 3.76 7.35 13.20", "Si 5.08 2.90 13.62", "Si 3.64 19.47 13.74", "Si 0.97 13.49 13.77", "Si 2.44 9.11 14.10", "Si 5.02 15.30 14.46", "Si 0.96 4.60 14.46", "Si 2.38 0.53 14.53", "Si 0.99 17.17 14.80", "Si 5.06 6.44 14.90", "Si 3.72 10.99 14.90", "Si 5.06 18.93 15.47", "Si 4.22 1.72 15.49", "Si 2.33 12.84 15.60", "Si 1.46 7.73 15.72", "Si 0.61 0.22 16.06", "Si 3.59 14.71 16.33", "Si 3.21 6.24 16.39", "Si 2.23 16.61 16.64", "Si 1.86 4.34 16.70", "Si 4.83 10.59 16.97", "Si 3.99 18.09 17.32", "Si 3.11 2.47 17.44", "Si 1.23 12.08 17.55", "Si 0.38 8.56 17.57", "Si 1.72 0.62 18.13", "Si 0.39 16.81 18.14", "Si 4.46 6.80 18.24", "Si 3.06 10.90 18.51", "Si 0.42 4.93 18.58", "Si 4.49 14.97 18.58", "Si 3.00 19.48 18.94", "Si 4.48 3.13 19.27", "Si 1.81 9.11 19.30", "Si 0.36 13.26 19.41", "Si 1.68 17.71 19.83", "Si 0.36 1.28 19.96", "Si 3.10 7.33 20.03", "Si 4.40 11.62 20.30", "Si 3.08 15.85 20.35", "Si 1.71 5.52 20.50", "Si 4.44 20.20 20.68", "Si 0.35 9.85 20.98", "Si 3.12 3.75 21.12", "Si 1.72 14.09 21.17", "Si 0.30 18.41 21.55", "Si 4.48 8.06 21.75", "Si 1.72 1.96 21.79", "Si 3.06 12.36 22.05", "Si 4.41 16.57 22.18", "Si 0.38 6.24 22.32", "Si 3.07 0.16 22.49", "Si 1.71 10.56 22.75", "Si 4.44 4.46 22.96", "Si 0.35 14.83 22.97", "Si 1.72 19.12 23.28", "Si 3.08 8.79 23.49", "Si 0.37 2.67 23.62", "Si 4.44 13.08 23.81", "Si 3.06 17.30 23.98", "Si 1.73 6.97 24.13", "Si 4.44 0.87 24.27", "Si 0.34 11.27 24.52", "Si 3.10 5.18 24.78", "Si 1.69 15.55 24.78", "Si 0.34 19.83 25.04", "Si 4.44 9.49 25.28", "Si 1.73 3.40 25.43", "Si 3.06 13.80 25.58", "Si 4.44 18.02 25.75", "Si 0.37 7.69 25.94", "Si 3.08 1.58 26.06", "Si 1.72 11.98 26.28", "Si 0.35 16.27 26.58", "Si 4.44 5.91 26.59", "Si 1.71 20.53 26.80", "Si 3.07 10.20 27.07", "Si 0.38 4.13 27.23", "Si 4.41 14.53 27.37", "Si 3.06 18.73 27.50", "Si 1.72 8.40 27.76", "Si 4.48 2.30 27.80", "Si 0.30 12.68 28.00", "Si 1.72 17.00 28.38", "Si 3.12 6.62 28.43", "Si 0.35 0.52 28.57", "Si 4.44 10.90 28.87", "Si 1.71 4.85 29.06", "Si 3.08 15.25 29.20", "Si 4.40 19.48 29.26", "Si 3.10 3.04 29.53", "Si 0.36 9.08 29.59", "Si 1.68 13.38 29.72", "Si 0.36 17.83 30.14", "Si 1.81 1.26 30.26", "Si 4.48 7.24 30.29", "Si 3.00 11.62 30.62", "Si 4.49 16.13 30.97", "Si 0.42 5.43 30.97", "Si 3.06 20.20 31.05", "Si 4.46 3.56 31.31", "Si 0.39 14.29 31.42", "Si 1.72 9.75 31.42", "Si 0.38 1.80 31.98", "Si 1.23 19.02 32.01", "Si 3.11 7.89 32.12", "Si 3.99 13.00 32.24", "Si 4.83 20.51 32.58", "Si 1.86 6.02 32.85", "Si 2.23 14.49 32.91"]}, "notes_on_the_results": {"doubts": ["In r²SCAN, HSE06 and PBEsol the cleaved cell is spin-polarised."]}, "run_times": ["search for the boundary's low forms, on Tersoff's potential for silicon (in LAMMPS) and the learned potential PET-MAD: 1,583 s on 16 vCPUs (Intel Xeon).", "search for the boundary's low forms, on Kumagai's potential for silicon (in LAMMPS) and the learned potential PET-MAD: 1,624 s on 16 vCPUs (AMD EPYC).", "r²SCAN relaxation of the bulk, in our DFT code (2 atoms): 4 s on 16 vCPUs (AMD EPYC).", "r²SCAN relaxation of one form of the boundary, with single points of it and of the perfect crystal, in our DFT code, 3 runs (184 to 188 atoms): 93 to 221 s each on 16 vCPUs (AMD EPYC, AMD EPYC 9755, Intel Xeon).", "r²SCAN single points of the bicrystal and the perfect crystal, in our DFT code (184 atoms): 246 s on 32 vCPUs (AMD EPYC 9755).", "search for the weakest cut, on the learned potential PET-MAD (184 atoms): 252 s on 16 vCPUs (AMD EPYC).", "r²SCAN relaxation and single point of the cleaved cell, in our DFT code, 2 runs (184 atoms): 239 to 2,260 s each on 32 vCPUs (AMD EPYC, AMD EPYC 9755).", "HSE06 relaxation of the bulk, in our DFT code (2 atoms): 17 s on 16 vCPUs (AMD EPYC).", "HSE06 single points of the bicrystal and the perfect crystal, in our DFT code (184 atoms): 39 s on one H100.", "HSE06 single point of the cleaved cell, in our DFT code (184 atoms): 51 s on one H100.", "PBEsol relaxation of the bulk, in our DFT code (2 atoms): 4 s on 16 vCPUs (AMD EPYC).", "PBEsol single points of the bicrystal and the perfect crystal, in our DFT code (184 atoms): 260 s on 16 vCPUs (AMD EPYC 9755).", "PBEsol single point of the cleaved cell, in our DFT code (184 atoms): 27 s on one H100.", "r²SCAN single points of the bicrystal and the perfect crystal, in our DFT code, 2 runs (188 atoms): 15 to 17 s each on one H100.", "search for the perfect crystal's weakest flat cut, on the learned potential PET-MAD (80 atoms): 38 s on 8 vCPUs (AMD EPYC).", "r²SCAN relaxation and single point of the cleaved cell, in our DFT code (80 atoms): 1,729 s on 16 vCPUs (AMD EPYC 9755)."]}